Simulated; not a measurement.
{"property": "how strain changes a point defect's energies", "host": "α-quartz", "formula": "SiO2", "defect": "an interstitial Pt", "symbol": "Pt_i", "method": "Plane-wave PAW DFT, in a supercell of 144 sites with one k-point away from Γ, Gaussian smearing of 0.01 eV and no symmetry, at 0 K and without vibrations, dispersion or spin–orbit coupling. Each charge starts from its own lowest site, structure and spin, which a search of many sites, rebonded shapes and random moves had found in r²SCAN and HSE06, without strain. HSE06 relaxed the atoms to 0.005 eV/Å without strain, and to 0.01 at each strain of the series. DD-r²SCAN and r²SCAN each moved the atoms again, without strain. Each method has its own lattice and elastic constants, and its cutoff's middle is 510 eV in HSE06, 570 eV in DD-r²SCAN and 570 eV in r²SCAN. DD-r²SCAN is a dielectric-dependent global hybrid on r²SCAN, whose 41.7% of exact exchange is the inverse of r²SCAN's optical permittivity. G₀W₀ gives only the slope of the host's gap, on r²SCAN's orbitals and lattice and among 4×4×2 k-points, and warned that its gap or screening isn't converged. Each relaxed cell was searched for lower electronic states, with an open shell's net spin held. A strained one starts from the unstrained structure and magnetic order, so another form may come lower under strain. Dipoles come from the stress less the perfect supercell's, averaged over the defect's own symmetry. Charged formation energies have Kumagai and Oba's correction, with r²SCAN's static permittivity and its slope in the strain. Their dipoles take the band edge's own slope, in place of the program's estimated offset.", "known_error": "Against measurements, and as a share of their mean size, HSE06 missed the volumes of 12 dopants in Si, Ge, GaAs and diamond by 20% on average, the pressure shifts of 16 levels in Si, Ge, GaAs and InP by 19%, and the traceless dipoles of 6 defects in Si and diamond by 26%, with every clear sign right. Most of those levels' shifts are largely the band's own. No other host was checked, and so no oxide or nitride.", "definitions": "Strain and stress are positive in tension. The conventional cell's a lies along x and its b in the plane of x and y, and tensors are listed as xx, yy, zz, yz, xz and xy. The elastic dipole is minus the formation energy's slope in the strain, with the atoms' chemical potentials fixed. The relaxation volume is that energy's slope in the pressure, where 1 Å³ is 6.24 meV/GPa. It's the crystal's change of volume at a fixed number of sites. An atom's listed neighbours are only its nearest, and may leave out bonds that are over about a tenth longer. A charged defect's values depend on where its electrons go, and have the Fermi level tied to the valence band's top unless they name the conduction band. Where a strain splits either edge, dipoles and slopes take its mean, while the series takes the highest valence state and the lowest conduction one. Under biaxial strain the crystal is a film on the named plane with a free face, and under uniaxial stress a bar along the named direction with free sides, both by linear elasticity. Slopes are for the printed orientation under each equivalent plane or direction. The series takes at each sign the one that lowers the energy most, as if the defect could turn. Each charge is oriented and turned by itself, so the difference of two charges' printed slopes needn't be a level's. The values hold only for the printed form and its copies under the host's symmetry. Any form on an unlike site or along an unlike bond wasn't strained, though it can lie close in energy and have slopes of the other sign.", "notes": ["In this host relaxation volumes, and the slopes that follow from them, can depend on the supercell's size. In r²SCAN a larger supercell changed 5 of 14 tested states' relaxation volumes in this host by 12 to 26%.", "A charged state's volume from the pressure series' energies is rough in this host. A level that involves a strongly relaxed state can depend on the cell. ", "By the search it can also take the charge -2, at which it wasn't strained.", "All the methods share a supercell and k-point that needn't have the host's symmetry. Where an unpaired electron has nearly equal orbitals to choose from, that can pick one or turn the dipole.", "The series has no value for the charge +2 at a biaxial strain of +2%, since the whole supercell distorted, so the strained host may not be stable around it.", "The series has no value for the charge +1 at a biaxial strain of +2%, since the whole supercell distorted, so the strained host may not be stable around it.", "In HSE06 the relaxation volume of the charge +2 is 8.7 Å³ by the energies at the two pressures, against 10.4 by the stress, so it's unsure or changes quickly with the volume."], "host_crystal": {"space_group": "P3_221", "a_b_c_Å": {"HSE06": [4.982, 4.982, 5.467], "DD-r²SCAN": [4.904, 4.904, 5.392], "r²SCAN": [4.919, 4.919, 5.416]}, "volume_per_atom_Å3": {"HSE06": 13.06, "DD-r²SCAN": 12.48, "r²SCAN": 12.61}, "bulk_modulus_GPa": {"HSE06": 32, "DD-r²SCAN": 36, "r²SCAN": 38}, "elastic_constants_in_HSE06_GPa": {"C11": 87, "C12": -3, "C13": 7, "C14": 20, "C24": -20, "C33": 94, "C44": 55, "C56": 20, "C66": 45}, "band_gap_eV": {"HSE06": 7.7, "DD-r²SCAN": 10.63, "r²SCAN": 6.61}, "gap_under_pressure_meV_per_GPa": {"HSE06": 105.0, "DD-r²SCAN": 129.0, "r²SCAN": 93.1, "G₀W₀": 77.2}, "dipole_to_add_per_unit_charge_for_the_conduction_band_in_HSE06_eV": [3.5, 3.5, 3.0, 0.0, 0.0, 0.0]}, "states": [{"charge": 2, "net_spin_μB": 0, "structure_in_HSE06": {"point_group_within_0.1_Å": "1", "in_words": "One Pt lies between the sites, with 4 O at 1.98 to 2.17 Å and 2 Si at 2.66 to 2.72 Å. One O has 2 Si at 1.69 Å and 1 Pt at 1.98 Å, and lies 0.44 Å from a site of O, which in the perfect crystal has 2 neighbours at a mean 1.61 Å. The host's other largest moves are O by 0.44 Å, O by 0.36 Å, O by 0.35 Å and O by 0.34 Å.", "nearest_atoms_Å": ["O -0.87 0.46 -0.11", "Pt 0.87 -0.46 0.11", "Si -1.69 -0.50 1.01", "Si -0.17 1.77 -0.92", "O 2.64 -1.45 0.27", "O 1.22 1.00 -1.46", "O -0.31 -1.19 1.70", "O -2.50 0.44 1.97", "O 1.76 2.95 -3.13"]}, "Bader_charges_and_volumes_in_HSE06": "Pt +1.00 e and 19.0 Å³; O -1.49 e and 13.8 Å³; the perfect host's O -1.68 e and 18.2 Å³; the perfect host's Si +3.35 e and 2.7 Å³", "elastic_dipole_eV": {"HSE06": [3.2, 2.5, 0.1, 6.2, 3.1, -2.3], "DD-r²SCAN": [3.8, 3.3, 0.8, 5.8, 2.9, -2.3], "r²SCAN": [4.1, 3.4, 1.4, 5.1, 2.7, -2.0]}, "relaxation_volume_Å3": {"HSE06": 10.4, "DD-r²SCAN": 12.3, "r²SCAN": 13.0}, "relaxation_volume_with_the_Fermi_level_at_the_conduction_band_Å3": {"HSE06": 44.1, "DD-r²SCAN": 53.6, "r²SCAN": 42.8}, "slopes_of_the_formation_energy": {"meV_per_%_of_biaxial_strain": {"(0 0 1)": {"HSE06": -58, "DD-r²SCAN": -70, "r²SCAN": -71}}, "meV_per_%_of_strain_under_uniaxial_stress": {"[1 0 0]": {"HSE06": -8, "DD-r²SCAN": -9, "r²SCAN": -16}, "[1 1 0]": {"HSE06": -6, "DD-r²SCAN": -7, "r²SCAN": -8}, "[0 1 0]": {"HSE06": -69, "DD-r²SCAN": -73, "r²SCAN": -65}}}}, {"charge": 1, "net_spin_μB": 1, "structure_in_HSE06": {"point_group_within_0.04_Å": "1", "in_words": "One Pt lies between the sites, with 2 O at 2.05 Å. The largest moments, in μB, are 0.78 on Pt.", "nearest_atoms_Å": ["Pt 0.00 0.00 0.00", "O 1.83 -0.92 0.14", "O -1.73 1.06 -0.27"]}, "Bader_charges_and_volumes_in_HSE06": "Pt +0.55 e and 22.2 Å³", "elastic_dipole_eV": {"HSE06": [4.4, 3.2, 2.8, 0.4, 0.5, -1.8], "DD-r²SCAN": [5.4, 3.6, 3.1, 0.4, 0.1, -2.1], "r²SCAN": [5.1, 3.3, 3.2, 0.3, 0.2, -1.9]}, "relaxation_volume_Å3": {"HSE06": 17.7, "DD-r²SCAN": 18.2, "r²SCAN": 16.5}, "relaxation_volume_with_the_Fermi_level_at_the_conduction_band_Å3": {"HSE06": 34.6, "DD-r²SCAN": 38.9, "r²SCAN": 31.4}, "slopes_of_the_formation_energy": {"meV_per_%_of_biaxial_strain": {"(0 0 1)": {"HSE06": -72, "DD-r²SCAN": -85, "r²SCAN": -77}}, "meV_per_%_of_strain_under_uniaxial_stress": {"[1 0 0]": {"HSE06": -40, "DD-r²SCAN": -44, "r²SCAN": -41}, "[1 1 0]": {"HSE06": -14, "DD-r²SCAN": -11, "r²SCAN": -8}, "[0 1 0]": {"HSE06": -50, "DD-r²SCAN": -53, "r²SCAN": -47}}}}, {"charge": 0, "net_spin_μB": 0, "structure_in_HSE06": {"point_group_within_0.1_Å": "1", "in_words": "One Pt lies between the sites, with 2 O at 1.99 to 2.06 Å and 1 Si at 2.30 Å. One O has 1 Si at 1.63 Å, 1 Si at 1.81 Å and 1 Pt at 1.99 Å, and lies 0.59 Å from a site of O, which in the perfect crystal has 2 neighbours at a mean 1.61 Å. The host's other largest moves are O by 0.57 Å, O by 0.46 Å, O by 0.44 Å and O by 0.38 Å.", "nearest_atoms_Å": ["O 0.84 -0.53 -0.05", "Pt -0.84 0.53 0.05", "Si 0.38 -1.64 -1.15", "Si 1.28 1.00 0.82", "O -2.56 1.65 -0.06", "O 1.74 -2.03 -1.90", "O -0.66 -1.17 -2.30", "O 0.81 2.38 1.60", "O 1.57 3.69 3.70"]}, "Bader_charges_and_volumes_in_HSE06": "Pt -0.15 e and 26.4 Å³; O -1.50 e and 13.8 Å³", "elastic_dipole_eV": {"HSE06": [3.4, 5.8, 5.5, 2.2, -2.2, 1.6], "DD-r²SCAN": [4.5, 6.4, 5.7, 2.9, -2.6, 1.2], "r²SCAN": [4.5, 6.1, 5.7, 3.0, -2.1, 1.5]}, "relaxation_volume_Å3": {"HSE06": 24.2, "DD-r²SCAN": 24.7, "r²SCAN": 22.7}, "slopes_of_the_formation_energy": {"meV_per_%_of_biaxial_strain": {"(0 0 1)": {"HSE06": -84, "DD-r²SCAN": -100, "r²SCAN": -92}}, "meV_per_%_of_strain_under_uniaxial_stress": {"[1 0 0]": {"HSE06": -19, "DD-r²SCAN": -20, "r²SCAN": -18}, "[1 1 0]": {"HSE06": -72, "DD-r²SCAN": -76, "r²SCAN": -70}, "[0 1 0]": {"HSE06": -29, "DD-r²SCAN": -33, "r²SCAN": -27}}}}], "levels": [{"transition": "(+2/+1)", "above_the_valence_band_eV": {"HSE06": 1.91, "DD-r²SCAN": 3.41, "r²SCAN": 1.05}, "growth_of_its_distance_from_the_valence_band_meV_per_GPa": {"HSE06": 46, "DD-r²SCAN": 37, "r²SCAN": 22}, "growth_of_its_distance_from_the_conduction_band_meV_per_GPa": {"HSE06": 59, "DD-r²SCAN": 92, "r²SCAN": 71}}, {"transition": "(+1/0)", "above_the_valence_band_eV": {"HSE06": 3.56, "DD-r²SCAN": 5.63, "r²SCAN": 2.61}, "growth_of_its_distance_from_the_valence_band_meV_per_GPa": {"HSE06": 41, "DD-r²SCAN": 41, "r²SCAN": 39}, "growth_of_its_distance_from_the_conduction_band_meV_per_GPa": {"HSE06": 65, "DD-r²SCAN": 88, "r²SCAN": 54}}], "agreement_of_the_methods": "Each of the defect's volumes and slopes has 3 methods. Of the 21 that aren't close to zero, they agree on every sign, and their range is a median 17% of the largest size. They agree on the order of the charges' volumes.", "series_in_HSE06": {"hydrostatic_pressure": {"volume_change_%": [-1.5, 0.0, 1.5], "pressure_GPa": [0.52, 0.0, -0.45], "band_gap_eV": [7.754, 7.702, 7.649], "charge_+2": {"change_in_formation_energy_meV": [33, 0, -19], "the_same_at_the_conduction_band_meV": [136, 0, -126], "mean_distance_from_Pt_to_its_4_nearest_O_Å": [2.073, 2.073, 2.074]}, "charge_+1": {"change_in_formation_energy_meV": [53, 0, -48], "the_same_at_the_conduction_band_meV": [105, 0, -101], "mean_distance_from_Pt_to_its_2_nearest_O_Å": [2.053, 2.053, 2.052]}, "charge_0": {"change_in_formation_energy_meV": [74, 0, -72], "mean_distance_from_Pt_to_its_2_nearest_O_Å": [2.023, 2.023, 2.022]}, "(+2/+1)_above_the_valence_band_eV": [1.932, 1.912, 1.883], "(+1/0)_above_the_valence_band_eV": [3.584, 3.563, 3.539]}, "biaxial_strain_on_(0 0 1)": {"strain_%": [-2.0, -1.0, 0.0, 1.0, 2.0], "stress_GPa": [-1.82, -0.88, 0.0, 0.78, 1.53], "volume_change_per_unit_strain": 1.85, "band_gap_eV": [7.834, 7.768, 7.702, 7.633, 7.55], "rise_of_the_valence_top_beyond_its_mean_slope_meV": [-1, -1, 0, 4, 21], "charge_+2": {"change_in_formation_energy_meV": [128, 60, 0, -45, null], "the_same_at_the_conduction_band_meV": [391, 191, 0, -184, null], "mean_distance_from_Pt_to_its_4_nearest_O_Å": [2.075, 2.074, 2.073, 2.074, null]}, "charge_+1": {"change_in_formation_energy_meV": [149, 72, 0, -67, null], "the_same_at_the_conduction_band_meV": [281, 138, 0, -137, null], "mean_distance_from_Pt_to_its_2_nearest_O_Å": [2.051, 2.053, 2.053, 2.052, null]}, "charge_0": {"change_in_formation_energy_meV": [180, 87, 0, -81, -152], "mean_distance_from_Pt_to_its_2_nearest_O_Å": [2.023, 2.023, 2.023, 2.022, 2.021]}, "(+2/+1)_above_the_valence_band_eV": [1.934, 1.925, 1.912, 1.89, null], "(+1/0)_above_the_valence_band_eV": [3.594, 3.577, 3.563, 3.549, null]}, "uniaxial_stress_along_[1 0 0]_unless_another_is_named": {"strain_%": [-1.0, 0.0, 1.0], "stress_GPa": [-0.8, 0.0, 0.8], "volume_change_per_unit_strain": 0.89, "band_gap_eV": [7.733, 7.702, 7.657], "rise_of_the_valence_top_beyond_its_mean_slope_meV": [0, 0, 13], "charge_+2": {"direction": ["[1 1 0]", null, "[0 1 0]"], "change_in_formation_energy_meV": [8, 0, -40], "the_same_at_the_conduction_band_meV": [69, 0, -130], "mean_distance_from_Pt_to_its_4_nearest_O_Å": [2.074, 2.073, 2.072]}, "charge_+1": {"direction": ["[1 1 0]", null, "[0 1 0]"], "change_in_formation_energy_meV": [13, 0, -37], "the_same_at_the_conduction_band_meV": [44, 0, -82], "mean_distance_from_Pt_to_its_2_nearest_O_Å": [2.054, 2.053, 2.053]}, "charge_0": {"direction": ["[1 0 0]", null, "[1 1 0]"], "change_in_formation_energy_meV": [22, 0, -71], "mean_distance_from_Pt_to_its_2_nearest_O_Å": [2.023, 2.023, 2.021]}, "(+2/+1)_above_the_valence_band_eV": [1.917, 1.912, 1.915], "(+1/0)_above_the_valence_band_eV": [3.572, 3.563, 3.529]}}, "run_times": ["HSE06 relaxation and search for lower states of the perfect supercell, in the DFT code (144 atoms): 24 s on one H200.", "HSE06 relaxation and search for lower states, in the DFT code, 3 runs (145 atoms): 27 to 34 s each on one H100.", "HSE06 relaxations and searches for lower states under strain of the perfect supercell, in the DFT code, 2 runs (144 atoms): 36 to 37 s each on one H100.", "HSE06 relaxations and searches for lower states under strain of the perfect supercell, in the DFT code, 3 runs (144 atoms): 38 to 68 s each on one H200.", "HSE06 relaxations and searches for lower states under strain, in the DFT code, 3 runs (145 atoms): 148 to 196 s each on one H100.", "DD-r²SCAN relaxation and search for lower states of the perfect supercell, in the DFT code (144 atoms): 47 s on one H200.", "DD-r²SCAN relaxation and search for lower states, in the DFT code, 3 runs (145 atoms): 43 to 51 s each on one H100.", "r²SCAN relaxation and search for lower states of the perfect supercell, in the DFT code (144 atoms): 97 s on 8 vCPUs (AMD EPYC).", "r²SCAN relaxation and search for lower states, in the DFT code, 3 runs (145 atoms): 163 to 276 s each on 8 vCPUs (Intel Xeon)."]}